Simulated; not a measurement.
{"property": "segregation of a dopant, solute or vacancy to a planar fault", "host": "Ge", "host_structure": "diamond-cubic", "fault": "extrinsic stacking fault on (1 1 1)", "guest": "Pb on a site of Ge, neutral", "series": ["Guests on sites of Ge at the extrinsic stacking fault on (1 1 1) in diamond-cubic Ge"], "definition": "A segregation energy is that of the cell with the guest at a site, less that with it at the reference, 11.1 Å from the fault's middle. A negative one means that the fault binds the guest. The record is for this charge alone, which needn't be the stable one.", "method": "r²SCAN in VASP 6.6.1, with plane waves and PAW, in a fixed periodic cell of 168 sites, in which the faults lie 23 Å apart and the guest 13.9 Å from its images. The learned potential PET-MAD, which knows no charge, relaxed 24 starts, with the guest or its neighbours pushed off each site. r²SCAN relaxed every atom, from each ideal site, shaken and without symmetry. It took the PAW files Ge and Pb_d, and our own optimiser moved the atoms. Any Bader charges are critic2's, on VASP's grid, and any moments are within the PAW spheres. The plane waves had a cutoff of 350 eV, with Gaussian smearing of 0.01 eV, and energies are taken to zero width. The k-mesh was 2×2×1, shifted off Γ. Each final structure was run with and without spin, unless it had closed shells and a gap of over 0.4 eV, and the lower state kept. HSE06 and PBEsol repeated the main sites as single points on r²SCAN's structures, at 350 and 350 eV. The structures were scaled by 1.004 for PBEsol, which brings the pure host to that functional's own volume. HSE06 began from r²SCAN's spin, at the one k-point (¼, ¼, ¼) and with a coarser grid for the orbitals, and its energies add r²SCAN's change from those to its own mesh and grid. There is no spin–orbit coupling, and no vibration or temperature. Neighbours are listed out to 3.00 Å, or to 1.22 times the nearest one's distance if that is more. The clean fault's and the perfect crystal's values are from smaller cells, with their own meshes and cutoffs.", "known_errors": "No segregation energy has been checked against a measurement. Wider or longer cells moved ten guests' energies by 0.003 eV (3%) on average, and at most by 0.019. A search with about three times the starts, and harder shakes, changed one of 32 cases drawn at random by over 0.01 eV: an interstitial H, by 0.08. None of those guests had a lone pair. Any checks and tests that are quoted were made in another program, our DFT code, on like cells. On 33 cases in semiconductors, the two programs' segregation energies differed on average by 0.005 eV (2%) in r²SCAN and 0.004 (2%) in HSE06, and at most by 0.04 of 1.5 eV.", "segregation_energy_on_the_site_nearest_the_fault's_middle_eV": {"r2SCAN": -0.003, "HSE06": -0.002, "PBEsol": 0.0}, "agreement": "Every method is within 0.01 of zero.", "lowest_site_near_the_fault": {"height_ang": -2.05, "segregation_energy_eV": {"r2SCAN": -0.048, "HSE06": -0.043, "PBEsol": -0.04}}, "sites": [{"height_ang": -1.23, "segregation_energy_eV": {"r2SCAN": -0.003, "HSE06": -0.002, "PBEsol": 0.0}, "r2SCAN": {"without_the_guest": {"stacking": "cubic", "neighbours_ang": "4 Ge at 2.459"}, "neighbours_ang": "1 Ge at 2.635, 3 Ge at 2.643", "move_off_the_site_ang": 0.0, "bader_charge_e": 0.1, "gap_on_a_mesh_that_misses_the_band_edges_eV": 0.83}}, {"height_ang": -2.05, "segregation_energy_eV": {"r2SCAN": -0.048, "HSE06": -0.043, "PBEsol": -0.04}, "r2SCAN": {"without_the_guest": {"stacking": "hexagonal", "neighbours_ang": "3 Ge at 2.460, 1 Ge at 2.480"}, "neighbours_ang": "3 Ge at 2.644, 1 Ge at 2.659", "move_off_the_site_ang": 0.01, "bader_charge_e": 0.1, "gap_on_a_mesh_that_misses_the_band_edges_eV": 0.83}}, {"height_ang": -4.53, "segregation_energy_eV": {"r2SCAN": -0.048, "HSE06": -0.043, "PBEsol": -0.041}, "r2SCAN": {"without_the_guest": {"stacking": "hexagonal", "neighbours_ang": "3 Ge at 2.460, 1 Ge at 2.480"}, "neighbours_ang": "3 Ge at 2.644, 1 Ge at 2.658", "move_off_the_site_ang": 0.01, "bader_charge_e": 0.1, "gap_on_a_mesh_that_misses_the_band_edges_eV": 0.85}}, {"height_ang": -5.35, "segregation_energy_eV": {"r2SCAN": -0.011}, "r2SCAN": {"without_the_guest": {"stacking": "cubic", "neighbours_ang": "4 Ge at 2.460"}, "neighbours_ang": "4 Ge at 2.644", "move_off_the_site_ang": 0.01, "bader_charge_e": 0.1, "gap_on_a_mesh_that_misses_the_band_edges_eV": 0.84}}, {"height_ang": -8.63, "segregation_energy_eV": {"r2SCAN": 0.002}, "r2SCAN": {"without_the_guest": {"stacking": "cubic", "neighbours_ang": "4 Ge at 2.460"}, "neighbours_ang": "4 Ge at 2.640", "move_off_the_site_ang": 0.0, "bader_charge_e": 0.1, "gap_on_a_mesh_that_misses_the_band_edges_eV": 0.86}}, {"height_ang": -11.09, "role": "the reference", "stands_at_eV": 0.0, "r2SCAN": {"without_the_guest": {"stacking": "cubic", "neighbours_ang": "4 Ge at 2.460"}, "neighbours_ang": "4 Ge at 2.640", "move_off_the_site_ang": 0.0, "bader_charge_e": 0.1, "gap_on_a_mesh_that_misses_the_band_edges_eV": 0.86}}], "change_in_the_fault's_energy_for_each_percent_of_those_sites_mJ_per_m2": {"about": "It's an estimate for dilute guests spread at random, with no segregation. One part sums the energies on the 8 atomic planes of Ge nearest the fault, and is uncertain by about 0.5, from the reference alone. The other is from the clean intrinsic fault's energies in our DFT code under biaxial strains of ±2%, as each per cent changes the lattice by +0.214%, taken as alike along all axes.", "r2SCAN": -0.5, "its_parts": {"from_the_sites": -2.5, "from_the_lattice": 2.1}}, "relaxation_volume_at_the_reference_from_the_cell's_pressure_r2SCAN_ang3": 14.7, "clean_fault_r2SCAN": {"energy_mJ_per_m2": 71.8, "expansion_along_the_normal_ang": 0.043, "volume_for_each_site_ang3": 22.95}, "perfect_crystal_r2SCAN": {"space_group": "Fd-3m (227)", "unstrained_cell_to_which_the_indices_refer": {"a_ang": 5.68, "b_ang": 5.68, "c_ang": 5.68, "alpha": 90.0, "beta": 90.0, "gamma": 90.0}, "bulk_modulus_at_fixed_shape_and_sites_GPa": 73, "unstrained_gap_on_its_own_denser_mesh_eV": 0.37}, "structures_r2SCAN": {"about": "The atoms are those nearest the guest, in Å from it, with z along the fault's normal.", "cell_ang": [[12.049, -6.957, 0.0], [0.0, 13.913, 0.0], [0.0, 0.0, 22.998]], "at_a_height_of_-1.23_ang": ["Pb 0.000 0.000 0.000", "Ge 0.002 0.001 2.635", "Ge -2.156 -1.245 -0.886", "Ge 0.001 2.491 -0.885", "Ge 2.158 -1.246 -0.885", "Ge -2.028 3.520 -0.003", "Ge 2.027 3.521 -0.003", "Ge 4.063 -0.005 -0.004", "Ge 2.035 -3.517 -0.004", "Ge -4.063 -0.005 -0.003", "Ge -2.030 1.172 3.319", "Ge 0.000 -2.344 3.320", "Ge -2.036 -3.517 -0.003", "Ge 2.031 1.173 3.320", "Ge -2.035 -1.176 -3.343", "Ge 0.001 2.351 -3.342", "Ge 2.037 -1.176 -3.342", "Ge 0.000 -0.001 -4.101"], "at_the_reference": ["Pb 0.000 0.000 0.000", "Ge 2.154 1.243 -0.884", "Ge 0.001 -2.488 -0.884", "Ge -2.155 1.244 -0.885", "Ge 0.001 0.000 2.642", "Ge -2.026 -3.520 -0.004", "Ge 2.027 -3.520 -0.004", "Ge -4.062 0.005 -0.004", "Ge -2.035 3.516 -0.004", "Ge 2.036 3.516 -0.004", "Ge 4.063 0.006 -0.003", "Ge -2.029 -1.172 3.321", "Ge 0.001 2.345 3.321", "Ge 2.032 -1.172 3.321", "Ge 2.036 1.176 -3.321", "Ge 0.000 -2.350 -3.322", "Ge -2.034 1.175 -3.323"]}, "run_times": ["r²SCAN relaxation of the perfect crystal, in VASP (2 atoms): 169 s on 16 vCPUs (AMD EPYC).", "r²SCAN relaxation of a fault, with single points of it and of the perfect crystal, in VASP (14 atoms): 325 s on 32 vCPUs (AMD EPYC).", "a search of a guest's sites and forms on the learned potential PET-MAD (168 atoms): 96 s on 16 vCPUs (AMD EPYC).", "r²SCAN runs of the wide cell without a guest, in VASP, 2 runs (168 atoms): 513 to 1,621 s each on 32 vCPUs (AMD EPYC).", "r²SCAN relaxation and single point of a guest at one site, in VASP, 6 runs (168 atoms): 1,133 to 1,486 s each on 32 vCPUs (AMD EPYC).", "HSE06 single points on r²SCAN's structures, in VASP, 4 runs (168 atoms): 1,628 to 1,934 s each on 32 vCPUs (AMD EPYC).", "PBEsol search for the perfect crystal's volume, in VASP (2 atoms): 15 s on 16 vCPUs (AMD EPYC).", "PBEsol single points on r²SCAN's structures, in VASP, 4 runs (168 atoms): 159 to 253 s each on 32 vCPUs (AMD EPYC)."]}